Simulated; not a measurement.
{"interface": "coincidence interface of Cu(111) with Al-terminated α-Al2O3(0001)", "series": ["Clean interfaces of Cu(111) with liners and caps", "Clean interfaces of conductors with Al-terminated α-Al2O3(0001)"], "method": "Plane-wave PAW r²SCAN, at 0 K, with a smooth cutoff centred on 540 eV. The cell is a slab of 174 atoms and 72 Å², with one interface, a dipole correction and 10 Å of vacuum (13 Å in its single points). Its outer faces are bare and free, since a second interface, or a face of the oxide that is held as cut, trades charge with the first across so thin an oxide. The wire, Cu, has its own lattice, and its partner is strained to fit. All atoms were relaxed with 3×3 k-points in the plane and 0.25 eV of Gaussian smearing. The works are from single points with 5×5 k-points and 0.2 eV, extrapolated to no smearing, each with a search for lower electronic states, magnetic ones included. A parted cell has 13 Å of vacuum at its cut and 10 Å between its outer faces, and was shaken and relaxed, with one atom of each slab held. No reconstruction of a bare face was searched for. r²SCAN+rVV10, PBEsol and RPBE are single points on those structures, scaled to their own volumes of Cu.", "search": "The learned potentials PET-MAD-XS and PET-MAD proposed forms of a slab, in four independent searches. They made 140 relaxations and 192 short anneals, over translations of one crystal and over the number of Cu atoms at the interface. DFT's low forms then had 116 anneals of 20 or 40 ps on another learned potential. Those forms include 10 from our other searches of this interface, which had the oxide's back face held as cut, or a thicker oxide. The orientation and the partner's termination were chosen, and not searched. The interface was kept sharp, so mixing and reaction weren't tried. r²SCAN relaxed 87 of the forms. The lowest (on the finer mesh, where several were close), or a more symmetric one within 0.03 eV of it, was given the wire's other layers, shaken and relaxed again. So were 5 rivals, and the choice was made again among those.", "known_errors": "The wire's thickness wasn't tested. A real liner is often amorphous, off its formula or mixed with the wire, and a small cell has no widely spaced misfit dislocations.", "lab_check": "This sort missed its lab check, of works of adhesion. Differences between pairs were off by 1.35 J/m², or 143% of their measured size. Ours was the weakest of the one to three interfaces that we calculated for a pair. Those are at 0 K, and their bare faces can be far more reactive than real ones, while most measurements were made hot.", "doubts": ["The partner is strained by up to 4.2%, which a thick film wouldn't be."], "works": {"about": "The work of adhesion parts the two materials, and leaves a perfect face of Cu, for which any atoms come from or go to its bulk. Where the interface had moved the partner's atoms far, its face was also relaxed as cut, and the lower one counts. The work of separation leaves each face with the atoms that it had at the interface, in the nearest minimum, which needn't be their lowest. The last work parts the wire itself, and leaves its 16 nearest atoms in the cell on the partner, in the nearest minimum. The cut just behind its first, partial layer wasn't tried, and may be weaker.", "work_of_adhesion_J_m2": {"r²SCAN": 1.06, "r²SCAN+rVV10": 1.5, "PBEsol": 1.09, "RPBE": 0.36}, "work_of_separation_J_m2": {"r²SCAN": 1.7, "r²SCAN+rVV10": 2.16, "PBEsol": 1.77, "RPBE": 0.84}, "work_of_parting_within_the_wire_J_m2": {"r²SCAN": 2.87, "r²SCAN+rVV10": 3.38, "PBEsol": 3.03, "RPBE": 2.01}, "weaker_cut_by_the_works_of_separation_and_of_parting": {"between the materials": ["r²SCAN", "r²SCAN+rVV10", "PBEsol", "RPBE"]}}, "r²SCAN": {"surface_cells_of_wire_and_partner": [13, 4], "angle_between_their_shortest_lattice_vectors_deg": 13.9, "wire_strain_percent": 0, "partner_principal_strains_percent": [-4.2, -4.2], "wire_thickness_A": 14.2, "partner_thickness_A": 7.6, "wire_atoms_in_a_full_layer": 13, "wire_atoms_added_at_the_interface": 3, "wires_outer_layers": [{"atoms": 3, "spacing_from_the_partners_first_layer_A": 0.76}, {"atoms": 13, "spacing_from_the_partners_first_layer_A": 2.55}], "pairs_across_the_interface": {"Cu-Al": {"shortest_A": 2.61, "within_3.04_A": {"pairs_per_nm2": 25.0, "mean_A": 2.77}}, "Cu-O": {"shortest_A": 2.04, "within_2.38_A": {"pairs_per_nm2": 12.5, "mean_A": 2.06}}}, "thicknesses": "They're between each material's outermost atoms.", "layers": {"the wire's first layer": {"Cu": {"atoms": 3, "bader_charge_e": 0.4, "range_of_heights_A": 0.0}}, "the wire's second layer": {"Cu": {"atoms": 13, "bader_charge_e": -0.11, "range_of_heights_A": 0.25}}, "the partner's first layer": {"Al": {"atoms": 4, "bader_charge_e": 2.44, "range_of_heights_A": 0.04}}, "the wire's middle": {"Cu": {"atoms": 13, "bader_charge_e": 0.0}}, "the partner's middle": {"Al": {"atoms": 8, "bader_charge_e": 2.6}, "O": {"atoms": 24, "bader_charge_e": -1.73}}}, "work_functions_of_the_bare_faces_eV": {"wire": 4.87}, "with_more_or_fewer_of_the_wires_atoms": {"about": "These are on the relaxations' mesh, with atoms taken from or given to bulk Cu. The search's slabs have only about 8 Å of the wire, with a free face, and could slide and rebuild.", "lowest_slab_found_by_atoms_added_eV": {"-5": 2.07, "-4": 2.29, "-3": 2.14, "-2": 2.3, "-1": 1.98, "0": 1.16, "+1": 1.01, "+2": 0.49, "+3": 0.0, "+4": 0.06, "+5": 0.75}, "the_likeliest_of_those_with_the_whole_wire_eV": {"+3": 0.0, "+4": 0.07}}}, "structure": {"about": "The slab's repeat, relaxed in r²SCAN, in Å. The interface is at z = 16.27, with the wire below it, and x is the wire's [-101].", "cell": [[8.849, 2.19, 0.0], [-6.321, 6.569, 0.0], [0.0, 0.0, 32.531]], "atoms": ["Cu -0.001 3.650 2.458", "Cu 2.528 3.651 2.458", "Cu 1.262 5.841 2.458", "Cu -3.794 5.841 2.461", "Cu -1.266 1.460 2.463", "Cu 1.263 1.461 2.463", "Cu -1.266 5.841 2.463", "Cu -0.002 8.031 2.463", "Cu 5.057 3.651 2.463", "Cu 3.791 5.841 2.463", "Cu 2.527 8.029 2.464", "Cu -2.528 3.651 2.464", "Cu 3.791 1.462 2.464", "Cu 1.265 2.920 4.498", "Cu -0.003 5.109 4.498", "Cu 2.527 5.113 4.498", "Cu -0.001 0.730 4.504", "Cu -1.267 7.302 4.504", "Cu 6.320 2.921 4.504", "Cu 5.057 5.112 4.504", "Cu 3.793 7.300 4.505", "Cu -2.530 5.112 4.505", "Cu 2.526 0.730 4.505", "Cu -1.264 2.921 4.506", "Cu 3.791 2.922 4.506", "Cu 1.262 7.299 4.506", "Cu 1.263 4.381 6.547", "Cu 0.005 2.188 6.555", "Cu -0.007 6.567 6.555", "Cu 3.791 4.388 6.555", "Cu -1.267 4.382 6.561", "Cu 2.527 2.189 6.561", "Cu 2.529 6.572 6.561", "Cu 5.054 2.193 6.563", "Cu 7.583 2.190 6.563", "Cu 6.321 4.381 6.563", "Cu -3.791 4.382 6.567", "Cu -5.058 6.568 6.567", "Cu -2.532 6.572 6.567", "Cu 0.001 3.649 8.604", "Cu 2.528 3.654 8.604", "Cu 1.260 5.840 8.604", "Cu -0.007 8.021 8.615", "Cu 5.050 3.660 8.615", "Cu -1.255 1.461 8.615", "Cu 1.269 1.454 8.630", "Cu -1.275 5.839 8.630", "Cu 3.795 5.850 8.630", "Cu -2.527 3.654 8.632", "Cu 3.788 1.462 8.632", "Cu 2.529 8.027 8.632", "Cu -3.794 5.841 8.639", "Cu 6.320 2.921 10.635", "Cu 1.270 2.916 10.658", "Cu -0.009 5.107 10.658", "Cu 2.528 5.120 10.658", "Cu -1.252 2.928 10.675", "Cu 3.779 2.929 10.675", "Cu 1.262 7.286 10.675", "Cu -1.277 7.294 10.696", "Cu 5.056 5.124 10.696", "Cu 0.010 0.724 10.696", "Cu -2.541 5.114 10.726", "Cu 2.530 0.720 10.726", "Cu 3.799 7.309 10.726", "Cu 1.263 4.381 12.672", "Cu 5.037 2.210 12.689", "Cu 7.576 2.166 12.689", "Cu 6.345 4.387 12.689", "Cu 0.022 2.196 12.722", "Cu -0.009 6.548 12.722", "Cu 3.776 4.399 12.722", "Cu -1.275 4.405 12.763", "Cu 2.511 2.171 12.763", "Cu 2.553 6.567 12.763", "Cu -2.531 6.577 12.837", "Cu -3.788 4.379 12.837", "Cu -5.063 6.566 12.837", "Cu -0.065 8.059 14.687", "Cu 5.112 3.692 14.687", "Cu -1.258 1.392 14.687", "Cu 0.030 3.711 14.733", "Cu 2.459 3.648 14.733", "Cu 1.299 5.783 14.733", "Cu 3.776 1.530 14.890", "Cu 2.475 7.983 14.890", "Cu -2.462 3.630 14.890", "Cu -3.794 5.841 14.929", "Cu -1.252 5.918 14.941", "Cu 3.851 5.790 14.941", "Cu 1.190 1.435 14.941", "Cu 0.665 6.983 16.616", "Cu 3.815 3.598 16.616", "Cu -0.691 2.562 16.616", "Al 1.263 4.381 17.342", "Al -1.948 7.604 17.383", "Al -6.244 6.558 17.383", "Al -3.190 3.360 17.383", "O -1.043 1.159 18.059", "O 5.206 3.995 18.059", "O -0.374 7.989 18.059", "O -2.366 6.112 18.075", "O -4.742 6.941 18.075", "O -4.273 4.469 18.075", "O 0.217 5.553 18.078", "O 0.771 2.889 18.078", "O 2.801 4.700 18.078", "O -1.622 3.600 18.105", "O 3.382 2.272 18.105", "O 2.030 7.270 18.105", "Al 6.320 2.921 18.982", "Al -1.264 5.113 19.015", "Al 1.893 1.827 19.015", "Al 3.160 6.203 19.015", "Al -3.794 5.841 19.237", "Al -0.633 2.555 19.355", "Al 3.792 3.652 19.355", "Al 0.630 6.936 19.355", "O 6.712 4.278 20.273", "O 4.948 2.582 20.273", "O 7.299 1.903 20.273", "O 3.561 7.568 20.276", "O -2.646 4.777 20.276", "O 2.874 0.798 20.276", "O -0.283 4.088 20.286", "O 2.290 3.189 20.286", "O 1.782 5.867 20.286", "O 0.514 1.498 20.291", "O 4.135 5.173 20.291", "O -0.859 6.471 20.291", "Al -6.315 6.566 21.171", "Al -3.161 3.294 21.171", "Al 4.416 1.093 21.171", "Al 1.263 4.381 21.187", "Al 6.320 2.921 21.597", "Al -1.271 5.112 21.602", "Al 1.897 1.821 21.602", "Al 3.163 6.210 21.602", "O -1.774 3.622 22.502", "O -0.987 1.034 22.502", "O 5.287 4.106 22.502", "O 3.438 2.130 22.502", "O 2.125 7.390 22.502", "O -0.511 8.003 22.502", "O -2.299 6.296 22.507", "O -4.935 6.907 22.507", "O -4.147 4.319 22.507", "O 0.865 3.009 22.509", "O 2.650 4.722 22.509", "O 0.274 5.411 22.509", "Al -0.633 2.555 23.526", "Al 3.792 3.652 23.526", "Al 0.630 6.936 23.526", "Al -3.794 5.841 23.527", "Al -0.002 0.002 23.759", "Al -3.161 3.285 23.759", "Al 4.424 1.097 23.759", "Al 1.263 4.381 23.766", "O 1.109 8.285 24.711", "O -2.041 2.295 24.711", "O 4.721 2.562 24.711", "O -5.202 5.580 24.712", "O -2.863 4.751 24.712", "O -3.315 7.191 24.712", "O 0.296 1.467 24.713", "O 4.270 5.000 24.713", "O -0.777 6.675 24.713", "O -0.156 3.905 24.716", "O 2.385 3.390 24.716", "O 1.561 5.848 24.716", "Al 6.320 2.921 24.978", "Al 3.160 6.205 24.980", "Al -1.266 5.112 24.980", "Al 1.894 1.826 24.980"]}, "run_times": ["r²SCAN relaxation of a bulk crystal, in the DFT code, 2 runs (4 to 30 atoms): 10 to 15 s each on 8 vCPUs (AMD EPYC).", "search for the interface's forms with the learned potentials PET-MAD-XS and PET-MAD, 4 runs (132 atoms): 1,138 to 1,231 s each on 16 vCPUs (AMD EPYC, Intel Xeon).", "r²SCAN relaxation, in the DFT code, 81 runs (127 to 175 atoms): 40 to 691 s each on 32 vCPUs (AMD EPYC, Intel Xeon).", "r²SCAN relaxation, in the DFT code, 15 runs (128 to 174 atoms): 14 to 24 s each on one H100.", "anneals by molecular dynamics, and relaxations with a learned potential, and not DFT, 17 runs (132 to 137 atoms): 219 to 881 s each on one shared H100.", "r²SCAN single point, in the DFT code, 9 runs (135 to 175 atoms): 10 to 65 s each on one H100.", "r²SCAN single point, in the DFT code, 6 runs (171 to 175 atoms): 140 to 1,825 s each on 32 vCPUs (AMD EPYC, Intel Xeon).", "r²SCAN+rVV10 relaxation of a bulk crystal, in the DFT code (4 atoms): 9 s on 8 vCPUs (AMD EPYC).", "r²SCAN+rVV10 single point, in the DFT code, 2 runs (174 atoms): 52 s each on one H100.", "PBEsol relaxation of a bulk crystal, in the DFT code (4 atoms): 9 s on 8 vCPUs (AMD EPYC).", "PBEsol single point, in the DFT code, 2 runs (174 atoms): 28 to 37 s each on one H100.", "RPBE relaxation of a bulk crystal, in the DFT code (4 atoms): 10 s on 8 vCPUs (AMD EPYC).", "RPBE single point, in the DFT code (174 atoms): 28 s on one H100.", "r²SCAN+rVV10 single point, in the DFT code, 2 runs (171 to 174 atoms): 997 to 1,820 s each on 32 vCPUs (Intel Xeon).", "PBEsol single point, in the DFT code, 2 runs (171 to 174 atoms): 641 to 674 s each on 32 vCPUs (AMD EPYC, Intel Xeon).", "RPBE single point, in the DFT code, 3 runs (171 to 174 atoms): 1,055 to 1,643 s each on 32 vCPUs (Intel Xeon)."]}